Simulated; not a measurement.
{"material": "Cmcm CaAg(010) on P2/c MgWO₄(010)", "family": "metals on semiconductors and insulators", "design": {"substrate": "MgWO4", "film": "CaAg", "fit": 1}, "method": "One abrupt interface between two stoichiometric slabs in vacuum, at 0 K, with the film strained to the substrate. Indices are on the axes of each space group's standard setting. Each crystal was relaxed beforehand in r²SCAN+rVV10 in VASP. The learned potential PET-MAD ranked its faces and endings, and with D3 chose the arrangement, and but for magnetic metals and some other magnets set the film's thinning and inner displacements and each slab's far face, which DFT holds as they are. r²SCAN+rVV10 in our DFT code (PAW, 480 eV, dipole correction) relaxed up to 6 Å on each side of the interface, and the same atoms of each slab alone, for up to three pairs of endings. The values are those of the pair with the highest work of separation less the cost of its two cuts, which is the potential's less what the bare slabs gain in DFT. Band edges are those of the unstrained bulk crystals in HSE06, plus any spin–orbit shift from r²SCAN in VASP, lined up by the atoms' potentials in each slab's middle, and followed to the interface along any field there.", "check_against_measurements": {"summary": "The barriers were compared with published measurements on 249 pairs, whatever face was measured and with a pair's two barriers related by its measured gap, and were 0.45 eV off for electrons and 0.53 for holes (root mean square), with the largest misses on wide gaps. Their differences between two substrates under one metal beat predicting none, though for electrons only narrowly without the gaps of over 5 eV, but those between two metals on one substrate didn't: they were 0.44 eV off against 0.38, though 70% of those measured at 0.2 eV or more had the right sign. The works were compared with those of 62 pairs, mostly from liquid drops on ceramics or glass and then raised by 28% (the median by which the solid metals' calculated surface energies exceed their liquids' measured surface tensions), and were 0.76 J/m² too high on average, most of all on nitrides, SiC and diamond, and their differences were worse than predicting none (1.04 against 0.54 J/m²). The dipole is unchecked. Where two metals' barriers were calculated to differ by 0.65 eV or more, the measured difference was typically a third of that, so a ranking of metals is the calculation's, and may not hold in real contacts. The 25 electron barriers that were calculated at 0.6 eV or less, with 1.5 eV or more for holes, were 0.5 eV too low on average. About a fifth of the library was added after this comparison: most of its magnets, ordered alloys and semimetals, every crystal of over 24 atoms, and those with Pr, Nd or a noble gas. Eleven electron barriers with those metals, seven of them Cr's, were then 0.77 eV off, or 0.43 without Cr on BN, which was 2.2 eV too low. Three more were stopped unfinished.", "properties": {"electron barrier": {"bar": "missed, with an error in a change of substrate of 0.63 eV, against a bar of 0.40 and 1.31 for predicting no change", "least_change_taken_as_resolved": "0.65 eV"}, "hole barrier": {"bar": "missed, with an error in a change of substrate of 0.80 eV, against a bar of 0.40 and 1.71 for predicting no change", "least_change_taken_as_resolved": "0.8 eV"}}, "failed": {"a barrier's change between two metals on one substrate": "an error of 0.44 eV, against a bar of 0.40 and 0.38 for predicting no change", "work of separation": "an error in a change of 1.04 J/m², against a bar of 0.45 and 0.54 for predicting no change"}}, "known_limit": "Against measurements of liquid metals on crystals with a gap, this method's works of separation did worse than predicting no change. They are those of ideal, clean faces, and can be many times the measured ones, above all on diamond, SiC and nitrides.", "warnings": ["Nothing tests how far the two crystals would react in time, or whether this interface could be grown. Other faces, endings or oxygen contents can give very different values."], "caution": "Some of these results are doubtful; see the notes after them.", "substrate": {"formula": "MgWO4", "space_group": "P2/c", "lattice_lengths_A": [4.658, 5.651, 4.908], "face": "(010)", "cells_in_the_ending": 1, "outer_planes_before_relaxing": "MgO₂, W at 1.1 Å, O₂ at 1.5 Å, O₂ at 2.7 Å", "on_the_relaxed_bare_face": "each element's outermost atom lies at a depth of 0.0 Å for O, 0.5 Å for Mg and 1.1 Å for W", "hse06_gap_eV": 4.81, "r2scan_rvv10_gap_without_spin_orbit_coupling_eV": 3.78, "spin_orbit_coupling_included": true, "bare_ionisation_energy_eV": 7.97, "bare_electron_affinity_eV": 3.15}, "film": {"formula": "CaAg", "space_group": "Cmcm", "lattice_lengths_A": [3.979, 11.276, 4.695], "face": "(010)", "cells_in_the_ending": 1, "outer_planes_before_relaxing": "Ca, Ag at 0.8 Å, Ag at 2.4 Å", "on_the_relaxed_bare_face": "each element's outermost atom lies at a depth of 0.0 Å for Ca and 0.8 Å for Ag", "note": "The lattice lengths are the unstrained crystal's, and the bare levels the strained film's.", "bare_work_function_eV": 2.84}, "fit": "5 cells of CaAg(010) on 4 of MgWO₄(010), with [001] along [100], in 91.4 Å² and 252 atoms; the film is strained by −0.6% and −1.5% in the plane and +1.1% along its normal", "values": {"electron_barrier_eV": 0.33, "hole_barrier_eV": 4.48, "work_of_separation_J_per_m2": 0.97, "shortest_distance_across_A": 2.25, "interface_dipole_eV": -0.64}, "standard_errors": {"electron_barrier_eV": 0.2, "hole_barrier_eV": 0.2, "interface_dipole_eV": 0.2}, "definitions": {"electron_barrier_eV": "The substrate's conduction edge less the Fermi level.", "hole_barrier_eV": "The Fermi level less the substrate's valence edge.", "work_of_separation_J_per_m2": "The energy to part the interface into two relaxed slabs, with the film still strained.", "shortest_distance_across_A": "The shortest distance between an atom of the substrate and one of the film.", "interface_dipole_eV": "How far joining raises the film's levels against the substrate's, from where a common vacuum level puts them.", "standard_errors": "Rough allowances for tied endings, a field in a slab, charge in r²SCAN's bands or a semimetal's gap on the k-mesh. They aren't statistical, and leave out the method's own error."}, "search": ["the learned potential PET-MAD, with D3's dispersion, relaxed 32 placings, and has a work of separation of 1.16 J/m² for this one", "MgWO₄ ends, before relaxing and in one cell of its face, in MgO₂, W at 1.1 Å, O₂ at 1.5 Å, O₂ at 2.7 Å", "CaAg ends, before relaxing and in one cell of its face, in Ca, Ag at 0.8 Å, Ag at 2.4 Å"], "other_endings": [], "bonding": "shortest distance across 2.25 Å (Ca–O, the film's atom first); contacts within 1.17 times their covalent radii and 0.7 Å of both atoms' shortest: Ca–O 8.7 per nm² at 2.25–2.45 Å, Ag–Mg 3.3 per nm² at 3.24–3.32 Å", "structure": {"cell_A": [[4.658, 0.0, 0.0], [0.15, 19.63, 0.0], [0.0, 0.0, 51.2]], "symbols": "O O Mg W O O O O W Mg O O O O Mg W O O O O W Mg O O O O Mg W O O O O W Mg O O O O Mg W O O O O W Mg O O O O Mg W O O O O W Mg O O O O Mg W O O O O W Mg O O O O Mg W O O O O W Mg O O O O Mg W O O O O W Mg O O O O Mg W O O O O W Mg O O O O Mg W O O O O W Mg O O O O Mg W O O O O W Mg O O O O Mg W O O O O W Mg O O O O Mg W O O O O W Mg O O O O Mg W O O O O W Mg O O O O Mg W O O O O W Mg O O O O Mg W O O O O W Mg O O Ca Ag Ag Ca Ca Ag Ag Ca Ca Ag Ag Ca Ca Ag Ag Ca Ca Ag Ag Ca Ca Ag Ag Ca Ca Ag Ag Ca Ca Ag Ag Ca Ca Ag Ag Ca Ca Ag Ag Ca Ca Ag Ag Ca Ca Ag Ag Ca Ca Ag Ag Ca Ca Ag Ag Ca Ca Ag Ag Ca", "substrate_atoms": 192, "positions_from_the_learned_potential_A": [[1.24, 4.58, 6.65], [3.47, 2.8, 6.65], [4.66, 1.23, 7.2], [2.35, 3.69, 7.71], [1.31, 2.19, 8.23], [3.35, 0.27, 8.23], [3.37, 2.74, 9.42], [1.34, 4.63, 9.41], [2.34, 1.23, 9.88], [4.69, 3.68, 10.67], [3.53, 0.48, 10.98], [1.15, 1.98, 10.98], [1.16, 4.43, 12.34], [3.55, 2.94, 12.34], [0.01, 1.23, 12.62], [2.36, 3.68, 13.45], [1.33, 2.14, 13.88], [3.35, 0.32, 13.88], [3.36, 2.77, 15.09], [1.35, 4.59, 15.09], [2.34, 1.23, 15.52], [4.69, 3.68, 16.35], [3.53, 0.48, 16.63], [1.14, 1.97, 16.63], [1.16, 4.43, 17.99], [3.55, 2.94, 17.99], [0.01, 1.23, 18.27], [2.36, 3.68, 19.1], [1.33, 2.14, 19.53], [3.35, 0.32, 19.53], [3.36, 2.77, 20.74], [1.35, 4.59, 20.74], [2.34, 1.23, 21.17], [4.69, 3.68, 22.0], [3.53, 0.48, 22.28], [1.14, 1.97, 22.28], [1.13, 4.43, 23.7], [3.52, 2.94, 23.67], [4.66, 1.23, 23.85], [2.35, 3.69, 24.77], [1.28, 2.14, 25.22], [3.34, 0.33, 25.17], [3.35, 2.77, 26.4], [1.25, 4.62, 26.47], [2.32, 1.21, 26.75], [4.65, 3.58, 27.61], [3.44, 0.39, 27.94], [1.26, 2.0, 28.02], [1.27, 9.49, 6.65], [3.5, 7.7, 6.65], [4.7, 6.14, 7.2], [2.39, 8.59, 7.71], [1.35, 7.1, 8.23], [3.39, 5.18, 8.23], [3.41, 7.65, 9.42], [1.37, 9.54, 9.41], [2.38, 6.14, 9.88], [4.72, 8.59, 10.67], [3.56, 5.38, 10.98], [1.18, 6.89, 10.98], [1.2, 9.33, 12.34], [3.59, 7.84, 12.34], [0.05, 6.13, 12.62], [2.39, 8.59, 13.45], [1.37, 7.04, 13.88], [3.38, 5.23, 13.88], [3.4, 7.68, 15.09], [1.39, 9.5, 15.09], [2.38, 6.13, 15.52], [4.72, 8.59, 16.35], [3.57, 5.39, 16.63], [1.18, 6.88, 16.63], [1.2, 9.33, 17.99], [3.59, 7.84, 17.99], [0.05, 6.13, 18.27], [2.39, 8.59, 19.1], [1.37, 7.04, 19.53], [3.38, 5.23, 19.53], [3.4, 7.68, 20.74], [1.39, 9.5, 20.74], [2.38, 6.13, 21.17], [4.72, 8.59, 22.0], [3.57, 5.39, 22.28], [1.18, 6.88, 22.28], [1.22, 9.34, 23.66], [3.57, 7.84, 23.66], [4.69, 6.14, 23.88], [2.39, 8.59, 24.76], [1.29, 7.09, 25.27], [3.32, 5.23, 25.23], [3.39, 7.61, 26.36], [1.41, 9.57, 26.37], [2.31, 6.12, 26.84], [0.07, 8.58, 27.27], [3.41, 5.21, 28.0], [1.37, 7.18, 28.07], [1.31, 14.39, 6.65], [3.54, 12.61, 6.65], [4.74, 11.05, 7.2], [2.42, 13.5, 7.71], [1.39, 12.01, 8.23], [3.43, 10.09, 8.23], [3.45, 12.55, 9.42], [1.41, 14.44, 9.41], [2.41, 11.04, 9.88], [4.76, 13.5, 10.67], [3.6, 10.29, 10.98], [1.22, 11.79, 10.98], [1.24, 14.24, 12.34], [3.63, 12.75, 12.34], [0.08, 11.04, 12.62], [2.43, 13.5, 13.45], [1.41, 11.95, 13.88], [3.42, 10.13, 13.88], [3.44, 12.59, 15.09], [1.43, 14.4, 15.09], [2.41, 11.04, 15.52], [4.76, 13.5, 16.35], [3.61, 10.3, 16.63], [1.22, 11.79, 16.63], [1.24, 14.24, 17.99], [3.63, 12.75, 17.99], [0.08, 11.04, 18.27], [2.43, 13.5, 19.1], [1.41, 11.95, 19.53], [3.42, 10.13, 19.53], [3.44, 12.59, 20.74], [1.43, 14.4, 20.74], [2.41, 11.04, 21.17], [4.76, 13.5, 22.0], [3.61, 10.3, 22.28], [1.22, 11.79, 22.28], [1.28, 14.23, 23.66], [3.66, 12.75, 23.7], [0.11, 11.04, 23.88], [2.44, 13.5, 24.77], [1.47, 11.95, 25.24], [3.49, 10.09, 25.26], [3.55, 12.56, 26.47], [1.44, 14.41, 26.39], [2.49, 11.06, 26.84], [0.14, 13.6, 27.62], [3.44, 10.0, 28.06], [1.38, 11.96, 28.0], [1.35, 19.3, 6.65], [3.58, 17.52, 6.65], [4.77, 15.96, 7.2], [2.46, 18.41, 7.71], [1.42, 16.92, 8.23], [3.47, 15.0, 8.23], [3.48, 17.46, 9.42], [1.45, 19.35, 9.41], [2.45, 15.95, 9.88], [4.8, 18.4, 10.67], [3.64, 15.2, 10.98], [1.26, 16.7, 10.98], [1.27, 19.15, 12.34], [3.67, 17.66, 12.34], [0.12, 15.95, 12.62], [2.47, 18.4, 13.45], [1.44, 16.86, 13.88], [3.46, 15.04, 13.88], [3.48, 17.49, 15.09], [1.46, 19.31, 15.09], [2.45, 15.95, 15.52], [4.8, 18.4, 16.35], [3.65, 15.2, 16.63], [1.25, 16.69, 16.63], [1.27, 19.15, 17.99], [3.67, 17.66, 17.99], [0.12, 15.95, 18.27], [2.47, 18.4, 19.1], [1.44, 16.86, 19.53], [3.46, 15.04, 19.53], [3.48, 17.49, 20.74], [1.46, 19.31, 20.74], [2.45, 15.95, 21.17], [4.8, 18.4, 22.0], [3.65, 15.2, 22.28], [1.25, 16.69, 22.28], [1.28, 19.15, 23.65], [3.67, 17.65, 23.66], [0.13, 15.95, 23.85], [2.47, 18.41, 24.73], [1.45, 16.85, 25.18], [3.51, 15.04, 25.22], [3.51, 17.51, 26.39], [1.43, 19.3, 26.39], [2.48, 15.97, 26.75], [0.14, 18.41, 27.61], [3.53, 15.18, 28.01], [1.35, 16.79, 27.94], [0.05, 4.67, 44.55], [2.36, 2.7, 43.76], [0.03, 2.71, 42.12], [2.37, 4.67, 41.34], [0.03, 2.7, 38.93], [2.37, 4.67, 38.14], [0.01, 0.74, 36.47], [2.36, 2.71, 35.69], [0.05, 4.75, 33.27], [2.35, 2.79, 32.44], [0.03, 2.97, 30.82], [2.35, 0.93, 29.89], [0.08, 8.59, 44.55], [2.39, 6.63, 43.76], [0.06, 6.63, 42.12], [2.4, 8.59, 41.34], [0.06, 6.63, 38.93], [2.4, 8.59, 38.14], [0.04, 4.67, 36.47], [2.39, 6.63, 35.69], [0.07, 8.59, 33.43], [2.39, 6.79, 32.52], [0.06, 6.96, 30.97], [2.46, 4.94, 30.03], [0.11, 12.52, 44.55], [2.42, 10.56, 43.76], [0.09, 10.56, 42.12], [2.43, 12.52, 41.34], [0.09, 10.56, 38.93], [2.43, 12.52, 38.14], [0.07, 8.6, 36.47], [2.42, 10.56, 35.69], [4.75, 12.44, 33.27], [2.41, 10.4, 32.52], [0.09, 10.23, 30.97], [2.4, 8.59, 29.7], [0.14, 16.44, 44.55], [2.45, 14.48, 43.76], [0.12, 14.49, 42.12], [2.46, 16.44, 41.34], [0.12, 14.48, 38.93], [2.46, 16.45, 38.14], [0.1, 12.52, 36.47], [2.45, 14.48, 35.69], [4.78, 16.42, 33.21], [2.44, 14.41, 32.45], [4.77, 14.22, 30.82], [2.34, 12.25, 30.04], [0.02, 0.74, 44.55], [2.48, 18.41, 43.76], [0.15, 18.41, 42.12], [2.34, 0.74, 41.34], [0.15, 18.41, 38.93], [2.34, 0.74, 38.14], [0.13, 16.45, 36.47], [2.48, 18.41, 35.69], [0.02, 0.77, 33.21], [2.47, 18.41, 32.34], [4.8, 18.41, 30.76], [2.45, 16.25, 29.88]], "relaxed_positions_A": [[1.24, 4.58, 6.65], [3.47, 2.8, 6.65], [4.66, 1.23, 7.2], [2.35, 3.69, 7.71], [1.31, 2.19, 8.23], [3.35, 0.27, 8.23], [3.37, 2.74, 9.42], [1.34, 4.63, 9.41], [2.34, 1.23, 9.88], [4.69, 3.68, 10.67], [3.53, 0.48, 10.98], [1.15, 1.98, 10.98], [1.16, 4.43, 12.34], [3.55, 2.94, 12.34], [0.01, 1.23, 12.62], [2.36, 3.68, 13.45], [1.33, 2.14, 13.88], [3.35, 0.32, 13.88], [3.36, 2.77, 15.09], [1.35, 4.59, 15.09], [2.34, 1.23, 15.52], [4.69, 3.68, 16.35], [3.53, 0.48, 16.63], [1.14, 1.97, 16.63], [1.16, 4.43, 17.99], [3.55, 2.94, 17.99], [0.01, 1.23, 18.27], [2.36, 3.68, 19.1], [1.33, 2.14, 19.53], [3.35, 0.32, 19.53], [3.36, 2.77, 20.74], [1.35, 4.59, 20.74], [2.34, 1.23, 21.17], [4.69, 3.68, 22.0], [3.53, 0.48, 22.28], [1.14, 1.97, 22.28], [1.15, 4.44, 23.67], [3.53, 2.93, 23.65], [4.67, 1.23, 23.91], [2.36, 3.69, 24.76], [1.3, 2.16, 25.22], [3.34, 0.31, 25.18], [3.36, 2.76, 26.4], [1.26, 4.64, 26.45], [2.31, 1.22, 26.78], [4.65, 3.62, 27.61], [3.42, 0.37, 27.97], [1.26, 2.0, 28.05], [1.27, 9.49, 6.65], [3.5, 7.7, 6.65], [4.7, 6.14, 7.2], [2.39, 8.59, 7.71], [1.35, 7.1, 8.23], [3.39, 5.18, 8.23], [3.41, 7.65, 9.42], [1.37, 9.54, 9.41], [2.38, 6.14, 9.88], [4.72, 8.59, 10.67], [3.56, 5.38, 10.98], [1.18, 6.89, 10.98], [1.2, 9.33, 12.34], [3.59, 7.84, 12.34], [0.05, 6.13, 12.62], [2.39, 8.59, 13.45], [1.37, 7.04, 13.88], [3.38, 5.23, 13.88], [3.4, 7.68, 15.09], [1.39, 9.5, 15.09], [2.38, 6.13, 15.52], [4.72, 8.59, 16.35], [3.57, 5.39, 16.63], [1.18, 6.88, 16.63], [1.2, 9.33, 17.99], [3.59, 7.84, 17.99], [0.05, 6.13, 18.27], [2.39, 8.59, 19.1], [1.37, 7.04, 19.53], [3.38, 5.23, 19.53], [3.4, 7.68, 20.74], [1.39, 9.5, 20.74], [2.38, 6.13, 21.17], [4.72, 8.59, 22.0], [3.57, 5.39, 22.28], [1.18, 6.88, 22.28], [1.22, 9.34, 23.64], [3.57, 7.83, 23.63], [4.69, 6.14, 23.94], [2.4, 8.59, 24.76], [1.32, 7.09, 25.25], [3.35, 5.21, 25.24], [3.42, 7.6, 26.37], [1.37, 9.57, 26.37], [2.32, 6.13, 26.86], [0.07, 8.59, 27.36], [3.39, 5.2, 28.06], [1.42, 7.17, 28.13], [1.31, 14.39, 6.65], [3.54, 12.61, 6.65], [4.74, 11.05, 7.2], [2.42, 13.5, 7.71], [1.39, 12.01, 8.23], [3.43, 10.09, 8.23], [3.45, 12.55, 9.42], [1.41, 14.44, 9.41], [2.41, 11.04, 9.88], [4.76, 13.5, 10.67], [3.6, 10.29, 10.98], [1.22, 11.79, 10.98], [1.24, 14.24, 12.34], [3.63, 12.75, 12.34], [0.08, 11.04, 12.62], [2.43, 13.5, 13.45], [1.41, 11.95, 13.88], [3.42, 10.13, 13.88], [3.44, 12.59, 15.09], [1.43, 14.4, 15.09], [2.41, 11.04, 15.52], [4.76, 13.5, 16.35], [3.61, 10.3, 16.63], [1.22, 11.79, 16.63], [1.24, 14.24, 17.99], [3.63, 12.75, 17.99], [0.08, 11.04, 18.27], [2.43, 13.5, 19.1], [1.41, 11.95, 19.53], [3.42, 10.13, 19.53], [3.44, 12.59, 20.74], [1.43, 14.4, 20.74], [2.41, 11.04, 21.17], [4.76, 13.5, 22.0], [3.61, 10.3, 22.28], [1.22, 11.79, 22.28], [1.26, 14.24, 23.65], [3.64, 12.74, 23.67], [0.1, 11.04, 23.94], [2.43, 13.49, 24.76], [1.44, 11.96, 25.24], [3.47, 10.09, 25.25], [3.54, 12.54, 26.45], [1.43, 14.42, 26.4], [2.47, 11.04, 26.86], [0.14, 13.56, 27.61], [3.38, 10.01, 28.12], [1.41, 11.97, 28.06], [1.35, 19.3, 6.65], [3.58, 17.52, 6.65], [4.77, 15.96, 7.2], [2.46, 18.41, 7.71], [1.42, 16.92, 8.23], [3.47, 15.0, 8.23], [3.48, 17.46, 9.42], [1.45, 19.35, 9.41], [2.45, 15.95, 9.88], [4.8, 18.4, 10.67], [3.64, 15.2, 10.98], [1.26, 16.7, 10.98], [1.27, 19.15, 12.34], [3.67, 17.66, 12.34], [0.12, 15.95, 12.62], [2.47, 18.4, 13.45], [1.44, 16.86, 13.88], [3.46, 15.04, 13.88], [3.48, 17.49, 15.09], [1.46, 19.31, 15.09], [2.45, 15.95, 15.52], [4.8, 18.4, 16.35], [3.65, 15.2, 16.63], [1.25, 16.69, 16.63], [1.27, 19.15, 17.99], [3.67, 17.66, 17.99], [0.12, 15.95, 18.27], [2.47, 18.4, 19.1], [1.44, 16.86, 19.53], [3.46, 15.04, 19.53], [3.48, 17.49, 20.74], [1.46, 19.31, 20.74], [2.45, 15.95, 21.17], [4.8, 18.4, 22.0], [3.65, 15.2, 22.28], [1.25, 16.69, 22.28], [1.28, 19.16, 23.64], [3.66, 17.65, 23.64], [0.12, 15.95, 23.91], [2.47, 18.4, 24.73], [1.45, 16.87, 25.18], [3.49, 15.02, 25.22], [3.52, 17.49, 26.38], [1.42, 19.32, 26.38], [2.48, 15.96, 26.78], [0.14, 18.4, 27.58], [3.53, 15.18, 28.05], [1.37, 16.81, 27.97], [0.04, 4.67, 44.63], [2.36, 2.7, 43.84], [0.03, 2.71, 42.2], [2.37, 4.67, 41.42], [0.02, 2.71, 39.01], [2.37, 4.67, 38.22], [0.01, 0.74, 36.55], [2.35, 2.71, 35.77], [0.06, 4.77, 33.3], [2.37, 2.79, 32.48], [0.04, 2.95, 30.86], [2.35, 0.92, 29.96], [0.07, 8.59, 44.63], [2.39, 6.63, 43.84], [0.06, 6.63, 42.2], [2.4, 8.59, 41.42], [0.05, 6.63, 39.01], [2.4, 8.59, 38.22], [0.04, 4.67, 36.55], [2.38, 6.63, 35.77], [0.07, 8.6, 33.47], [2.39, 6.82, 32.55], [0.06, 6.97, 30.98], [2.46, 4.95, 30.1], [0.1, 12.52, 44.63], [2.42, 10.56, 43.84], [0.09, 10.56, 42.2], [2.43, 12.52, 41.42], [0.08, 10.56, 39.01], [2.43, 12.52, 38.22], [0.07, 8.6, 36.55], [2.41, 10.56, 35.77], [4.73, 12.42, 33.31], [2.4, 10.37, 32.56], [0.07, 10.22, 30.98], [2.4, 8.6, 29.74], [0.13, 16.44, 44.63], [2.45, 14.48, 43.84], [0.12, 14.49, 42.2], [2.46, 16.45, 41.42], [0.11, 14.48, 39.01], [2.46, 16.45, 38.22], [0.1, 12.52, 36.55], [2.44, 14.48, 35.77], [4.78, 16.41, 33.27], [2.43, 14.4, 32.49], [4.75, 14.24, 30.86], [2.33, 12.24, 30.1], [0.01, 0.74, 44.63], [2.48, 18.41, 43.84], [0.15, 18.41, 42.2], [2.34, 0.74, 41.42], [0.14, 18.41, 39.01], [2.34, 0.74, 38.22], [0.13, 16.45, 36.55], [2.47, 18.41, 35.77], [0.02, 0.78, 33.27], [2.47, 18.41, 32.39], [4.8, 18.41, 30.82], [2.44, 16.27, 29.96]], "largest_force_eV_per_A": 0.027}, "notes_on_the_results": {"warnings": ["The Fermi level has reached r²SCAN's own conduction band, whose carriers hold it back, so the barriers are less sure. The edges are read just behind the relaxed atoms."]}, "run_times": ["structure search with the learned potential PET-MAD and D3 (252 atoms): 567 s on 16 vCPUs (AMD EPYC).", "r²SCAN+rVV10 potentials and edges of a bulk crystal in our DFT code (12 atoms): 5 s on 16 vCPUs (AMD EPYC).", "HSE06 band edges of a bulk crystal in our DFT code (12 atoms): 13 s on 16 vCPUs (AMD EPYC).", "r²SCAN+rVV10 relaxation of a slab in our DFT code, 2 runs (60 to 252 atoms): 664 to 19,079 s each on 16 vCPUs (Intel Xeon).", "r²SCAN+rVV10 single point of a slab in our DFT code (252 atoms): 505 s on 60 vCPUs (AMD EPYC).", "r²SCAN+rVV10 relaxation of a slab in our DFT code (192 atoms): 346 s on 16 vCPUs (Intel Xeon).", "r²SCAN+rVV10 single point of a slab in our DFT code (192 atoms): 481 s on 16 vCPUs (Intel Xeon).", "r²SCAN+rVV10 single point of a slab in our DFT code (60 atoms): 506 s on 16 vCPUs (Intel Xeon)."]}